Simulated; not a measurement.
{"series": "Adsorption of CF2 on the Cl-ended (100) faces of Si and Ge", "what_changes": "the share of Ge", "about": "These values are gathered from the members' own records, and the series may have further members that aren't given here. A pair of members is compared in the methods that have both. The methods disagree on it if two put it in opposite orders, each by more than any stated margin, and it's otherwise too close to tell if one is within that margin. Signs are counted likewise. A percentage is null where the mean size is within the margin. Agreement between methods doesn't show that they're right.", "quantities": [{"quantity": "adsorption energy, in eV", "methods_and_checks": ["Plane-wave PAW DFT, with one adsorbate in a periodic slab's cell. A learned potential proposed the poses, r²SCAN+rVV10 relaxed the best, and the other functionals took its lowest structure, which they relaxed again on metals and left as it was elsewhere, so another form may be lower in them. Each value is for the lowest structure found in which the adsorbate stays whole, counted from the clean slab and the free adsorbate, and is negative for binding. A member that reacted in every start, or in effect in its lowest structure, is missing. Reactions weren't searched for and no barrier was calculated, so a member with no remark on a lower product may be only metastable too. Members can also differ in their cell, as each one's coverage shows, and unlike surfaces in their slab's thickness and in how fully they're ended."], "members": [{"member": "Si(100)-(2×1), with one Cl on each dimer atom", "note": "0.8 per nm²; no bond to the surface; the search also met a lower product of a reaction, at -2.28 eV in r²SCAN+rVV10; its class is unchecked against measurements", "r²SCAN+rVV10": -0.14, "rev-vdW-DF2": -0.11, "RPBE-D3": -0.08, "HSE06-D3": -0.11, "ωB97M-V": -0.12}, {"member": "Si₀.₅Ge₀.₅(100)-(2×1), with one Cl on each dimer atom", "note": "0.8 per nm²; no bond to the surface; the search also met a lower product of a reaction, at -2.18 eV in r²SCAN+rVV10; its class is unchecked against measurements", "r²SCAN+rVV10": -0.16, "rev-vdW-DF2": -0.11, "RPBE-D3": -0.01, "HSE06-D3": -0.1, "ωB97M-V": -0.16}], "agreement": {"margin": 0.05, "all methods": {"on_each_member's_sign": {"agree": 1, "disagree": 0, "too_close_to_tell": 1}, "on_each_pair's_order": {"agree": 0, "disagree": 0, "too_close_to_tell": 1}}, "rev-vdW-DF2 against r²SCAN+rVV10": {"on_each_member's_sign": {"agree": 2, "disagree": 0}, "on_each_pair's_order": {"agree": 0, "disagree": 0, "too_close_to_tell": 1}, "mean_difference": 0.04, "mean_absolute_difference_as_percent_of_the_mean_size": 26.7, "mean_absolute_difference_in_changes_between_members_as_percent_of_their_mean_size": null}, "RPBE-D3 against r²SCAN+rVV10": {"on_each_member's_sign": {"agree": 1, "disagree": 0, "too_close_to_tell": 1}, "on_each_pair's_order": {"agree": 0, "disagree": 0, "too_close_to_tell": 1}, "mean_difference": 0.105, "mean_absolute_difference_as_percent_of_the_mean_size": 70.0, "mean_absolute_difference_in_changes_between_members_as_percent_of_their_mean_size": null}, "HSE06-D3 against r²SCAN+rVV10": {"on_each_member's_sign": {"agree": 2, "disagree": 0}, "on_each_pair's_order": {"agree": 0, "disagree": 0, "too_close_to_tell": 1}, "mean_difference": 0.045, "mean_absolute_difference_as_percent_of_the_mean_size": 30.0, "mean_absolute_difference_in_changes_between_members_as_percent_of_their_mean_size": null}, "ωB97M-V against r²SCAN+rVV10": {"on_each_member's_sign": {"agree": 2, "disagree": 0}, "on_each_pair's_order": {"agree": 0, "disagree": 0, "too_close_to_tell": 1}, "mean_difference": 0.01, "mean_absolute_difference_as_percent_of_the_mean_size": 6.7, "mean_absolute_difference_in_changes_between_members_as_percent_of_their_mean_size": null}}}]}